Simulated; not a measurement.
{"property": "how strain changes a point defect's energies", "host": "zinc-blende ZnTe", "formula": "ZnTe", "defect": "an interstitial H", "symbol": "H_i", "method": "Plane-wave PAW DFT, in a supercell of 256 sites with one k-point away from Γ, Gaussian smearing of 0.01 eV and no symmetry, at 0 K and without vibrations, dispersion or spin–orbit coupling. Each charge starts from its own lowest site, structure and spin, which a search of many sites, rebonded shapes and random moves had found in r²SCAN and HSE06, without strain and with an older build. HSE06 relaxed the atoms to 0.005 eV/Å without strain, and to 0.01 at each strain of the series. DD-r²SCAN and r²SCAN each moved the atoms again, without strain. Each method has its own lattice and elastic constants, and its cutoff's middle is 510 eV in HSE06, 570 eV in DD-r²SCAN and 570 eV in r²SCAN. DD-r²SCAN is a dielectric-dependent global hybrid on r²SCAN, whose 12.7% of exact exchange is the inverse of r²SCAN's optical permittivity. G₀W₀ gives only the slope of the host's gap, on r²SCAN's orbitals and lattice and among 6×6×6 k-points. Each relaxed cell was searched for lower electronic states. A strained one starts from the unstrained structure and magnetic order, so another form may come lower under strain. Dipoles come from the stress less the perfect supercell's, averaged over the defect's own symmetry. Charged formation energies have Kumagai and Oba's correction, with r²SCAN's static permittivity and its slope in the strain. Their dipoles take the band edge's own slope, in place of the program's estimated offset.", "known_error": "Against measurements, and as a share of their mean size, HSE06 missed the volumes of 12 dopants in Si, Ge, GaAs and diamond by 20% on average, the pressure shifts of 16 levels in Si, Ge, GaAs and InP by 19%, and the traceless dipoles of 6 defects in Si and diamond by 26%, with every clear sign right. Most of those levels' shifts are largely the band's own. No other host was checked, and so no oxide or nitride.", "definitions": "Strain and stress are positive in tension. The conventional cell's a lies along x and its b in the plane of x and y, and tensors are listed as xx, yy, zz, yz, xz and xy. The elastic dipole is minus the formation energy's slope in the strain, with the atoms' chemical potentials fixed. The relaxation volume is that energy's slope in the pressure, where 1 Å³ is 6.24 meV/GPa. It's the crystal's change of volume at a fixed number of sites. An atom's listed neighbours are only its nearest, and may leave out bonds that are over about a tenth longer. A charged defect's values depend on where its electrons go, and have the Fermi level tied to the valence band's top unless they name the conduction band. Where a strain splits either edge, dipoles and slopes take its mean, while the series takes the highest valence state and the lowest conduction one. Under biaxial strain the crystal is a film on the named plane with a free face, and under uniaxial stress a bar along the named direction with free sides, both by linear elasticity. Slopes are for the printed orientation under each equivalent plane or direction. The series takes at each sign the one that lowers the energy most, as if the defect could turn. Each charge is oriented and turned by itself, so the difference of two charges' printed slopes needn't be a level's.", "notes": ["In HSE06's lowest form at the charge +1, the H that has 1 Te at 1.67 Å also has 1 Zn at 2.11 Å, at the bond's other end.", "At a biaxial strain of -2% in HSE06, the charge +1 may have changed its form, as an atom moved 0.32 Å."], "host_crystal": {"space_group": "F-43m", "a_b_c_Å": {"HSE06": [6.146, 6.146, 6.146], "DD-r²SCAN": [6.111, 6.111, 6.111], "r²SCAN": [6.114, 6.114, 6.114]}, "volume_per_atom_Å3": {"HSE06": 29.02, "DD-r²SCAN": 28.53, "r²SCAN": 28.57}, "bulk_modulus_GPa": {"HSE06": 48, "DD-r²SCAN": 51, "r²SCAN": 50}, "elastic_constants_in_HSE06_GPa": {"C11": 69, "C12": 37, "C44": 32}, "band_gap_eV": {"HSE06": 2.16, "DD-r²SCAN": 2.5, "r²SCAN": 1.8}, "gap_under_pressure_meV_per_GPa": {"HSE06": 109.3, "DD-r²SCAN": 105.5, "r²SCAN": 100.9, "G₀W₀": 112.7}, "dipole_to_add_per_unit_charge_for_the_conduction_band_in_HSE06_eV": [5.2, 5.2, 5.2, 0.0, 0.0, 0.0]}, "states": [{"charge": 1, "net_spin_μB": 0, "structure_in_HSE06": {"point_group_within_0.04_Å": "3m", "in_words": "One H lies between the sites, with 1 Te at 1.67 Å. The host's other largest moves are Zn by 0.70 Å and Te by 0.41 Å.", "nearest_atoms_Å": ["H 0.00 0.00 0.00", "Te 0.96 -0.96 0.96", "Zn -1.22 1.22 -1.22"]}, "Bader_charges_and_volumes_in_HSE06": "H -0.25 e and 8.7 Å³; the perfect host's Te -0.64 e and 41.0 Å³; the perfect host's Zn +0.64 e and 17.0 Å³", "elastic_dipole_eV": {"HSE06": [5.7, 5.7, 5.7, -0.7, 0.7, -0.7], "DD-r²SCAN": [5.8, 5.8, 5.8, -0.7, 0.7, -0.7], "r²SCAN": [5.6, 5.6, 5.6, -0.6, 0.6, -0.6]}, "relaxation_volume_Å3": {"HSE06": 19.1, "DD-r²SCAN": 18.3, "r²SCAN": 18.1}, "relaxation_volume_with_the_Fermi_level_at_the_conduction_band_Å3": {"HSE06": 36.6, "DD-r²SCAN": 35.2, "r²SCAN": 34.3}, "slopes_of_the_formation_energy": {"meV_per_%_of_biaxial_strain": {"(0 0 1), (0 1 0), (1 0 0)": {"HSE06": -53, "DD-r²SCAN": -53, "r²SCAN": -51}}, "meV_per_%_of_strain_under_uniaxial_stress": {"[1 1 0], [1 0 -1], [0 1 1]": {"HSE06": -19, "DD-r²SCAN": -20, "r²SCAN": -20}, "[1 -1 0], [0 1 -1], [1 0 1]": {"HSE06": -33, "DD-r²SCAN": -33, "r²SCAN": -31}}}}, {"charge": -1, "net_spin_μB": 0, "structure_in_HSE06": {"point_group_within_0.04_Å": "mm2", "in_words": "One H lies between the sites, with 2 Zn at 1.74 Å. One Zn has 1 H at 1.74 Å, 3 Te at 2.64 to 2.65 Å and 1 Zn at 2.90 Å, and lies 0.86 Å from a site of Zn, which in the perfect crystal has 4 neighbours at a mean 2.66 Å. The host's other largest moves are Zn by 0.86 Å.", "nearest_atoms_Å": ["Zn 0.51 0.48 -0.51", "H -0.51 -0.48 0.51", "Zn -1.54 0.48 1.54", "Te 2.64 -0.64 0.57", "Te -0.57 -0.64 -2.64", "Te -0.51 2.70 0.51"]}, "Bader_charges_and_volumes_in_HSE06": "H -0.47 e and 7.3 Å³; Zn +0.70 e and 15.5 Å³", "elastic_dipole_eV": {"HSE06": [1.2, 1.7, 1.2, 0.0, 0.8, 0.0], "DD-r²SCAN": [1.4, 1.9, 1.4, 0.0, 0.8, 0.0], "r²SCAN": [1.3, 1.8, 1.3, 0.0, 0.8, 0.0]}, "relaxation_volume_Å3": {"HSE06": 4.6, "DD-r²SCAN": 5.0, "r²SCAN": 4.7}, "relaxation_volume_with_the_Fermi_level_at_the_conduction_band_Å3": {"HSE06": -12.9, "DD-r²SCAN": -11.9, "r²SCAN": -11.5}, "slopes_of_the_formation_energy": {"meV_per_%_of_biaxial_strain": {"(0 0 1), (1 0 0)": {"HSE06": -16, "DD-r²SCAN": -18, "r²SCAN": -17}, "(0 1 0)": {"HSE06": -5, "DD-r²SCAN": -7, "r²SCAN": -6}}, "meV_per_%_of_strain_under_uniaxial_stress": {"[1 1 0], [1 -1 0], [0 1 1], [0 1 -1]": {"HSE06": -8, "DD-r²SCAN": -9, "r²SCAN": -9}, "[1 0 -1]": {"HSE06": 5, "DD-r²SCAN": 5, "r²SCAN": 5}, "[1 0 1]": {"HSE06": -10, "DD-r²SCAN": -11, "r²SCAN": -11}}}}], "levels": [{"transition": "(+1/-1)", "above_the_valence_band_eV": {"HSE06": 1.18, "DD-r²SCAN": 1.18, "r²SCAN": 0.82}, "growth_of_its_distance_from_the_valence_band_meV_per_GPa": {"HSE06": -45, "DD-r²SCAN": -42, "r²SCAN": -42}, "growth_of_its_distance_from_the_conduction_band_meV_per_GPa": {"HSE06": 155, "DD-r²SCAN": 147, "r²SCAN": 143}}], "agreement_of_the_methods": "Each of the defect's volumes and slopes has 3 methods. Of the 12 that aren't close to zero, they agree on every sign, and their range is a median 7% of the largest size. They agree on the order of the charges' volumes.", "series_in_HSE06": {"hydrostatic_pressure": {"volume_change_%": [-1.5, 0.0, 1.5], "pressure_GPa": [0.74, 0.0, -0.69], "band_gap_eV": [2.236, 2.157, 2.08], "charge_+1": {"change_in_formation_energy_meV": [86, 0, -84], "the_same_at_the_conduction_band_meV": [165, 0, -161], "mean_distance_from_H_to_its_1_nearest_Te_Å": [1.669, 1.67, 1.67]}, "charge_-1": {"change_in_formation_energy_meV": [18, 0, -23], "mean_distance_from_H_to_its_2_nearest_Zn_Å": [1.738, 1.736, 1.734]}, "(+1/-1)_above_the_valence_band_eV": [1.144, 1.178, 1.208]}, "biaxial_strain_on_(0 0 1)_unless_another_is_named": {"strain_%": [-2.0, -1.0, 0.0, 1.0, 2.0], "stress_GPa": [-1.42, -0.68, 0.0, 0.64, 1.24], "volume_change_per_unit_strain": 0.93, "band_gap_eV": [2.188, 2.176, 2.157, 2.056, 1.958], "rise_of_the_valence_top_beyond_its_mean_slope_meV": [60, 28, 0, 51, 98], "what_spin–orbit_coupling_would_add_to_that_rise_meV": [3, 1, 0, -24, -44], "charge_+1": {"change_in_formation_energy_meV": [152, 78, 0, -4, -16], "the_same_at_the_conduction_band_meV": [183, 97, 0, -105, -215], "mean_distance_from_H_to_its_1_nearest_Te_Å": [1.672, 1.67, 1.67, 1.67, 1.671]}, "charge_-1": {"plane": ["(0 1 0)", "(0 1 0)", null, "(0 0 1)", "(0 0 1)"], "change_in_formation_energy_meV": [-50, -23, 0, -68, -132], "mean_distance_from_H_to_its_2_nearest_Zn_Å": [1.733, 1.734, 1.736, 1.734, 1.73]}, "(+1/-1)_above_the_valence_band_eV": [1.076, 1.127, 1.178, 1.146, 1.12]}, "uniaxial_stress_along_[1 1 0]_unless_another_is_named": {"strain_%": [-1.0, 0.0, 1.0], "stress_GPa": [-0.67, 0.0, 0.64], "volume_change_per_unit_strain": 0.46, "band_gap_eV": [2.131, 2.157, 2.107], "rise_of_the_valence_top_beyond_its_mean_slope_meV": [48, 0, 25], "what_spin–orbit_coupling_would_add_to_that_rise_meV": [-22, 0, -3], "charge_+1": {"direction": ["[1 1 0]", null, "[1 -1 0]"], "change_in_formation_energy_meV": [67, 0, -11], "the_same_at_the_conduction_band_meV": [41, 0, -61], "mean_distance_from_H_to_its_1_nearest_Te_Å": [1.67, 1.67, 1.67]}, "charge_-1": {"direction": ["[1 0 -1]", null, "[1 0 1]"], "change_in_formation_energy_meV": [-56, 0, -35], "mean_distance_from_H_to_its_2_nearest_Zn_Å": [1.736, 1.736, 1.738]}, "(+1/-1)_above_the_valence_band_eV": [1.116, 1.178, 1.165]}}, "run_times": ["HSE06 relaxation and search for lower states of the perfect supercell, in the DFT code (256 atoms): 156 s on one H200.", "HSE06 relaxation and search for lower states, in the DFT code, 2 runs (257 atoms): 158 to 182 s each on one H200.", "HSE06 relaxations and searches for lower states under strain of the perfect supercell, in the DFT code, 7 runs (256 atoms): 285 to 548 s each on one H200.", "HSE06 relaxations and searches for lower states under strain, in the DFT code, 2 runs (257 atoms): 1,225 to 1,261 s each on one H200.", "DD-r²SCAN relaxation and search for lower states of the perfect supercell, in the DFT code (256 atoms): 215 s on one H200.", "DD-r²SCAN relaxation and search for lower states, in the DFT code, 2 runs (257 atoms): 223 to 235 s each on one H200.", "r²SCAN relaxation and search for lower states of the perfect supercell, in the DFT code (256 atoms): 479 s on 32 vCPUs (AMD EPYC).", "r²SCAN relaxation and search for lower states, in the DFT code, 2 runs (257 atoms): 735 to 907 s each on 32 vCPUs (Intel Xeon)."]}